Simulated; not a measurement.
{"material": "R-3m RbNdS₂(10-14) on F-43m GaSb(110)", "family": "junctions of semiconductors and insulators", "design": {"substrate": "GaSb", "film": "RbNdS2", "fit": 1}, "method": "One abrupt interface between two stoichiometric slabs in vacuum, at 0 K, with the film strained to the substrate. Indices are on the axes of each space group's standard setting. Each crystal was relaxed beforehand in r²SCAN+rVV10 in VASP. The learned potential PET-MAD ranked its faces and endings, and with D3 chose the arrangement, and but for magnetic metals and some other magnets set the film's thinning and inner displacements and each slab's far face, which DFT holds as they are. r²SCAN+rVV10 in our DFT code (PAW, 480 eV, dipole correction) relaxed up to 6 Å on each side of the interface, and the same atoms of each slab alone, for up to three pairs of endings. The values are those of the pair with the highest work of separation less the cost of its two cuts, which is the potential's less what the bare slabs gain in DFT. Band edges are those of the unstrained bulk crystals in HSE06, plus any spin–orbit shift from r²SCAN in VASP, lined up by the atoms' potentials in each slab's middle, and followed to the interface along any field there.", "check_against_measurements": {"summary": "The valence offsets were compared with published measurements on 103 pairs, whatever face was measured, and the conduction offsets on 40, many of them derived from measured gaps. They were 0.91 and 0.93 eV off (root mean square). Half of the valence offsets were within 0.38 eV, but 19 missed by over 1 eV, and the worst by 3.9 eV. Sorted afterwards, those with a face that is said to be made neutral by a partly filled plane, or with a warning of a field, did no better than predicting no change, and those with a gap of over 6 eV were about 1.2 eV off. The work and the dipole are unchecked. About a fifth of the library was added after this comparison: most of its magnets, ordered alloys and semimetals, every crystal of over 24 atoms, and those with Pr, Nd or a noble gas.", "properties": {"valence offset": {"bar": "missed, with a mean error in a change of 0.92 eV, against a bar of 0.35 and 1.76 for predicting no change", "least_change_taken_as_resolved": "0.95 eV"}, "conduction offset": {"bar": "missed, with a mean error in a change of 0.70 eV, against a bar of 0.35 and 1.42 for predicting no change", "least_change_taken_as_resolved": "0.95 eV"}}}, "known_limit": "Our DFT code often warns that a k-mesh, which is shifted off Γ, lacks the crystal's symmetry. For 107 bulk crystals with that warning, the HSE06 gaps were within 0.1 eV of VASP's. Its effect on the slabs is untested.", "warnings": ["The 4f electrons of Nd are held in the core, as for a trivalent atom, by pslibrary's PAW files with an added f projector that was set by agreement with VASP.", "In real RbNdS₂, 4f levels can lie inside this gap, which may then be narrower, and neither code has them.", "Nothing tests how far the two crystals would react in time, or whether this interface could be grown. Other faces, endings or oxygen contents can give very different values."], "caution": "Some of these results are doubtful; see the notes after them.", "substrate": {"formula": "GaSb", "space_group": "F-43m", "lattice_lengths_A": [6.11, 6.11, 6.11], "face": "(110)", "cells_in_the_ending": 1, "outer_planes_before_relaxing": "GaSb, GaSb at 2.2 Å", "on_the_relaxed_bare_face": "each element's outermost atom lies at a depth of 0.0 Å for Sb and 0.8 Å for Ga", "hse06_gap_eV": 0.61, "r2scan_rvv10_gap_without_spin_orbit_coupling_eV": 0.49, "spin_orbit_coupling_included": true, "bare_ionisation_energy_eV": 4.57, "bare_electron_affinity_eV": 3.95}, "film": {"formula": "RbNdS2", "space_group": "R-3m", "lattice_lengths_A": [4.196, 4.196, 22.913], "face": "(10-14)", "cells_in_the_ending": 1, "outer_planes_before_relaxing": "RbNdS, S at 0.4 Å", "on_the_relaxed_bare_face": "each element's outermost atom lies at a depth of 0.0 Å for Rb, 0.0 Å for S and 0.4 Å for Nd", "note": "The lattice lengths are the unstrained crystal's, and the bare levels the strained film's.", "hse06_gap_eV": 3.08, "r2scan_rvv10_gap_without_spin_orbit_coupling_eV": 2.53, "spin_orbit_coupling_included": true, "bare_ionisation_energy_eV": 5.32, "bare_electron_affinity_eV": 2.24}, "fit": "2 cells of RbNdS₂(10-14) on 3 of GaSb(110), with [1-210] along [1-10], in 79.2 Å² and 114 atoms; the film is strained by +3.0% and +1.3% in the plane and −0.6% along its normal", "values": {"valence_offset_eV": -1.85, "conduction_offset_eV": 0.61, "work_of_separation_J_per_m2": 0.43, "shortest_distance_across_A": 2.37, "interface_dipole_eV": -1.1, "alignment": "straddling (type I), with the lower conduction edge in GaSb and the higher valence edge in GaSb"}, "standard_errors": {}, "definitions": {"valence_offset_eV": "The film's valence edge less the substrate's.", "conduction_offset_eV": "The film's conduction edge less the substrate's.", "work_of_separation_J_per_m2": "The energy to part the interface into two relaxed slabs, with the film still strained.", "shortest_distance_across_A": "The shortest distance between an atom of the substrate and one of the film.", "interface_dipole_eV": "How far joining raises the film's levels against the substrate's, from where a common vacuum level puts them."}, "search": ["the learned potential PET-MAD, with D3's dispersion, relaxed 32 placings, and has a work of separation of 0.40 J/m² for this one", "GaSb ends, before relaxing and in one cell of its face, in GaSb, GaSb at 2.2 Å", "RbNdS₂ ends, before relaxing and in one cell of its face, in RbNdS, S at 0.4 Å", "the potential has no spin, and was given La in place of Nd"], "other_endings": [], "bonding": "shortest distance across 2.37 Å (S–Ga, the film's atom first); contacts within 1.17 times their covalent radii and 0.7 Å of both atoms' shortest: S–Ga 1.3 per nm² at 2.37 Å, Nd–Sb 2.5 per nm² at 3.37–3.48 Å, Rb–Sb 2.5 per nm² at 3.41–3.81 Å", "structure": {"cell_A": [[4.32, 0.0, 0.0], [0.0, 18.329, 0.0], [0.0, 0.0, 56.0]], "symbols": "Ga Sb Ga Sb Ga Sb Ga Sb Ga Sb Ga Sb Ga Sb Ga Sb Ga Sb Ga Sb Ga Sb Ga Sb Ga Sb Ga Sb Ga Sb Ga Sb Ga Sb Ga Sb Ga Sb Ga Sb Ga Sb Ga Sb Ga Sb Ga Sb Ga Sb Ga Sb Ga Sb Ga Sb Ga Sb Ga Sb Ga Sb Ga Sb Ga Sb S Rb Nd S S Rb Nd S S Rb Nd S S Rb Nd S S Rb Nd S S Rb Nd S S Rb Nd S S Rb Nd S S Rb Nd S S Rb Nd S S Rb Nd S S Rb Nd S", "substrate_atoms": 66, "positions_from_the_learned_potential_A": [[4.31, 0.46, 8.39], [2.15, 1.74, 7.61], [2.16, 3.03, 9.95], [0.0, 4.57, 10.08], [0.0, 0.01, 12.22], [2.16, 1.55, 12.18], [2.16, 3.05, 14.37], [0.0, 4.58, 14.37], [0.0, 0.0, 16.53], [2.16, 1.53, 16.53], [2.16, 3.05, 18.69], [0.0, 4.58, 18.69], [0.0, 0.0, 20.85], [2.16, 1.53, 20.85], [2.16, 3.05, 23.01], [0.0, 4.58, 23.01], [0.0, 0.01, 25.14], [2.16, 1.55, 25.18], [2.16, 3.04, 27.38], [0.0, 4.58, 27.31], [0.01, 0.27, 28.9], [2.17, 1.57, 29.6], [4.31, 6.57, 8.39], [2.15, 7.85, 7.61], [2.16, 9.14, 9.95], [0.0, 10.68, 10.08], [0.0, 6.12, 12.22], [2.16, 7.66, 12.18], [2.16, 9.16, 14.37], [0.0, 10.69, 14.37], [0.0, 6.11, 16.53], [2.16, 7.64, 16.53], [2.16, 9.16, 18.69], [0.0, 10.69, 18.69], [0.0, 6.11, 20.85], [2.16, 7.64, 20.85], [2.16, 9.16, 23.01], [0.0, 10.69, 23.01], [4.32, 6.14, 25.14], [2.16, 7.68, 25.2], [2.15, 9.24, 27.36], [4.31, 10.76, 27.49], [0.01, 6.54, 29.02], [2.16, 7.84, 29.68], [4.31, 12.68, 8.39], [2.15, 13.96, 7.61], [2.16, 15.25, 9.95], [0.0, 16.79, 10.08], [0.0, 12.23, 12.22], [2.16, 13.77, 12.18], [2.16, 15.27, 14.37], [0.0, 16.8, 14.37], [0.0, 12.22, 16.53], [2.16, 13.75, 16.53], [2.16, 15.27, 18.69], [0.0, 16.8, 18.69], [0.0, 12.22, 20.85], [2.16, 13.75, 20.85], [2.16, 15.27, 23.01], [0.0, 16.8, 23.01], [4.32, 12.16, 25.22], [2.16, 13.68, 25.11], [2.16, 15.14, 27.28], [4.32, 16.68, 27.19], [4.29, 12.49, 29.63], [2.13, 13.99, 29.58], [2.19, 7.24, 48.39], [0.04, 13.73, 48.37], [0.03, 9.05, 48.1], [2.2, 11.05, 48.06], [0.03, 9.25, 45.31], [2.2, 6.63, 45.16], [2.2, 11.26, 45.19], [0.04, 13.19, 44.99], [2.2, 11.27, 42.28], [0.04, 8.69, 42.07], [0.04, 13.28, 42.07], [2.2, 6.12, 41.86], [0.04, 13.24, 39.23], [2.2, 10.67, 39.02], [2.2, 6.09, 39.02], [0.04, 8.09, 38.81], [2.19, 6.18, 36.12], [0.04, 12.7, 35.8], [0.03, 8.12, 35.9], [2.18, 10.12, 35.5], [0.02, 8.0, 33.07], [2.2, 5.46, 32.66], [2.17, 9.82, 32.62], [0.0, 11.6, 31.84], [2.19, 16.4, 48.39], [0.04, 4.57, 48.37], [0.03, 18.21, 48.1], [2.2, 1.89, 48.06], [0.03, 0.09, 45.31], [2.2, 15.79, 45.16], [2.2, 2.09, 45.19], [0.04, 4.03, 44.99], [2.2, 2.11, 42.28], [0.04, 17.86, 42.07], [0.04, 4.11, 42.07], [2.2, 15.28, 41.86], [0.04, 4.08, 39.23], [2.2, 1.5, 39.02], [2.2, 15.25, 39.02], [0.04, 17.25, 38.81], [2.2, 15.3, 36.1], [0.04, 3.58, 35.97], [0.05, 17.32, 35.91], [2.21, 0.93, 35.82], [0.07, 17.52, 33.06], [2.28, 15.07, 32.81], [2.21, 1.2, 32.97], [0.05, 3.0, 32.81]], "relaxed_positions_A": [[4.31, 0.46, 8.39], [2.15, 1.74, 7.61], [2.16, 3.03, 9.95], [0.0, 4.57, 10.08], [0.0, 0.01, 12.22], [2.16, 1.55, 12.18], [2.16, 3.05, 14.37], [0.0, 4.58, 14.37], [0.0, 0.0, 16.53], [2.16, 1.53, 16.53], [2.16, 3.05, 18.69], [0.0, 4.58, 18.69], [0.0, 0.0, 20.85], [2.16, 1.53, 20.85], [2.16, 3.05, 23.01], [0.0, 4.58, 23.01], [0.0, 0.01, 25.16], [2.16, 1.55, 25.19], [2.17, 3.04, 27.41], [0.01, 4.59, 27.34], [0.01, 0.25, 28.93], [2.17, 1.57, 29.63], [4.31, 6.57, 8.39], [2.15, 7.85, 7.61], [2.16, 9.14, 9.95], [0.0, 10.68, 10.08], [0.0, 6.12, 12.22], [2.16, 7.66, 12.18], [2.16, 9.16, 14.37], [0.0, 10.69, 14.37], [0.0, 6.11, 16.53], [2.16, 7.64, 16.53], [2.16, 9.16, 18.69], [0.0, 10.69, 18.69], [0.0, 6.11, 20.85], [2.16, 7.64, 20.85], [2.16, 9.16, 23.01], [0.0, 10.69, 23.01], [4.32, 6.14, 25.15], [2.16, 7.67, 25.2], [2.16, 9.24, 27.35], [4.32, 10.76, 27.49], [0.0, 6.59, 29.03], [2.17, 7.9, 29.71], [4.31, 12.68, 8.39], [2.15, 13.96, 7.61], [2.16, 15.25, 9.95], [0.0, 16.79, 10.08], [0.0, 12.23, 12.22], [2.16, 13.77, 12.18], [2.16, 15.27, 14.37], [0.0, 16.8, 14.37], [0.0, 12.22, 16.53], [2.16, 13.75, 16.53], [2.16, 15.27, 18.69], [0.0, 16.8, 18.69], [0.0, 12.22, 20.85], [2.16, 13.75, 20.85], [2.16, 15.27, 23.01], [0.0, 16.8, 23.01], [4.32, 12.16, 25.22], [2.16, 13.69, 25.11], [2.16, 15.14, 27.29], [4.32, 16.66, 27.21], [4.31, 12.43, 29.65], [2.15, 13.94, 29.58], [2.19, 7.38, 48.26], [0.03, 13.88, 48.24], [0.03, 9.19, 47.97], [2.19, 11.2, 47.93], [0.03, 9.4, 45.18], [2.19, 6.77, 45.03], [2.19, 11.4, 45.06], [0.03, 13.34, 44.86], [2.19, 11.42, 42.15], [0.03, 8.84, 41.94], [0.03, 13.42, 41.94], [2.2, 6.26, 41.73], [0.03, 13.39, 39.1], [2.19, 10.81, 38.89], [2.19, 6.23, 38.89], [0.04, 8.23, 38.68], [2.19, 6.27, 36.05], [0.03, 12.76, 35.73], [0.03, 8.15, 35.82], [2.19, 10.12, 35.43], [0.02, 7.99, 33.02], [2.19, 5.44, 32.63], [2.18, 9.78, 32.63], [0.01, 11.53, 31.84], [2.19, 16.55, 48.26], [0.03, 4.71, 48.24], [0.03, 18.36, 47.97], [2.19, 2.03, 47.93], [0.03, 0.24, 45.18], [2.19, 15.94, 45.03], [2.19, 2.24, 45.06], [0.03, 4.18, 44.86], [2.19, 2.25, 42.15], [0.03, 18.0, 41.94], [0.03, 4.26, 41.94], [2.2, 15.43, 41.73], [0.03, 4.23, 39.1], [2.19, 1.65, 38.89], [2.19, 15.4, 38.89], [0.04, 17.4, 38.68], [2.2, 15.4, 36.03], [0.04, 3.63, 35.91], [0.04, 17.38, 35.83], [2.2, 0.95, 35.75], [0.05, 17.55, 33.01], [2.23, 15.12, 32.77], [2.2, 1.2, 32.98], [0.04, 2.97, 32.81]], "largest_force_eV_per_A": 0.02}, "notes_on_the_results": {"warnings": ["In the slab of RbNdS₂, the elements' potentials have shifted from the bulk's by amounts that differ by 0.42 eV, and their mean places its edges.", "The crystals have begun to react or mix, and the values include that. These atoms have lost at least half of their shortest bonds to their own crystal, and are bonded to the other: 1 S of RbNdS₂ (from Rb to Ga)."]}, "run_times": ["structure search with the learned potential PET-MAD and D3 (114 atoms): 225 s on 16 vCPUs (AMD EPYC).", "r²SCAN+rVV10 potentials and edges of a bulk crystal in our DFT code, 2 runs (2 to 4 atoms): 4 to 6 s each on 16 vCPUs (AMD EPYC).", "HSE06 band edges of a bulk crystal in our DFT code (2 atoms): 8 s on 16 vCPUs (AMD EPYC).", "HSE06 band edges of a bulk crystal in our DFT code (4 atoms): 14 s on 16 vCPUs (AMD EPYC).", "r²SCAN+rVV10 relaxation of a slab in our DFT code, 3 runs (48 to 114 atoms): 60 to 619 s each on 16 vCPUs (AMD EPYC, Intel Xeon).", "r²SCAN+rVV10 single point of a slab in our DFT code, 3 runs (48 to 114 atoms): 34 to 236 s each on 16 vCPUs (AMD EPYC, Intel Xeon)."]}